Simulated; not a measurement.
{"formula": "PbRuF7", "space_group": "P-1", "property": "magnetic ground state among collinear orders", "method": {"name": "r²SCAN+rVV10", "program": "dft", "known_error": "On insulators without a U in our tests, it told rightly whether a magnet has a net moment or is an antiferromagnet in 124 of 135, missed measured ordered moments by 0.4 μB on average, and gave an order to 9 of 22 that really have none. Its competing phases and elements may have used any of our builds. Put on one zero, their energies agreed within 0.13 meV per atom in nine of ten, but about one magnetic run in fifty ended in another state."}, "notes": ["The moments are spins alone, and a site's is that within a sphere whose radius is about 0.4 of its atom's shortest bond. That holds only a third to three quarters of a 4d or 5d ion's spin.", "A label such as F1 counts that element's sites, in the structure's order.", "The values with spin–orbit coupling rest on a further run, with no atom moved and the spins started along c. All the others leave it out.", "Without a U, the gap in r²SCAN+rVV10 of a compound with moments on an open d shell can be several times too narrow.", "The magnetic orders were compared without spin–orbit coupling, which is strong on Ru, and can change which is lowest."], "caution": "Some of these results are doubtful; see the notes after them.", "structure": {"cell": {"a": 4.646, "b": 7.303, "c": 7.463, "alpha": 106.45, "beta": 102.13, "gamma": 90.54}, "sites": [["Pb", "2i", 0.1702, 0.3517, 0.2925], ["Ru", "2i", 0.3509, 0.1848, 0.7831], ["F", "2i", 0.0519, 0.0573, 0.842], ["F", "2i", 0.1128, 0.1848, 0.5464], ["F", "2i", 0.2107, 0.4186, 0.8998], ["F", "2i", 0.2815, 0.5661, 0.5922], ["F", "2i", 0.3474, 0.685, 0.2735], ["F", "2i", 0.4153, 0.803, 0.9774], ["F", "2i", 0.484, 0.9501, 0.6707]], "relaxed_in": "r²SCAN+rVV10", "starting_structure": "a guess, made by putting other elements into another crystal's structure, and relaxing or resizing it with learned potentials"}, "values": {"magnetic_order": "antiferromagnetic", "kind_of_order_is_decided_in_this_method": true, "net_moment_μB_per_formula_unit": 0.0, "site_moments_μB": {"Ru": [1.6, -1.6], "F1": [0.13, -0.13], "F2": [0.11, -0.11], "F3": [0.11, -0.11], "F5": [0.12, -0.12], "F6": [0.12, -0.12], "F7": [0.14, -0.14]}, "with_spin_orbit": {"sizes_of_spin_moments_μB": {"Ru": 1.59}}, "without_it_on_the_same_k_points": {"sizes_of_spin_moments_μB": {"Ru": 1.6}}, "list_of_orders": [{"order": "the ground state's order (spins opposed in all of the Ru–Ru pairs at 4.65 Å, all at 4.78 Å, all at 4.81 Å and none at 4.83 Å)", "energy_meV_per_magnetic_atom": -2.7}, {"order": "spins opposed in all of the Ru–Ru pairs at 4.65 Å, all at 4.78 Å, half at 4.81 Å and all at 4.83 Å", "energy_meV_per_magnetic_atom": -2.7}, {"order": "spins opposed in none of the Ru–Ru pairs at 4.65 Å, all at 4.78 Å, all at 4.81 Å and all at 4.83 Å", "energy_meV_per_magnetic_atom": -2.2}, {"order": "spins opposed in all of the Ru–Ru pairs at 4.65 Å, all at 4.78 Å, half at 4.81 Å and none at 4.83 Å", "energy_meV_per_magnetic_atom": -2.1}, {"order": "parallel spins", "energy_meV_per_magnetic_atom": 0}]}, "ground_state": {"method": "r²SCAN+rVV10", "program": "dft", "energy_above_hull_meV_per_atom": 0}, "notes_on_the_results": {"notes": ["By their coarse meshes of k-points, the list's energies can be several meV off.", "Spins are opposed in all of the Ru–Ru pairs at 4.65 Å and in all at 4.78 Å. The spins form alternating (1 −2 0) layers, 2.9 Å apart.", "This is the lowest state found from 17 collinear starts. The list's distances and energies, per Ru, are from rougher runs with fewer k-points, on the structure relaxed from parallel spins. With the two compared states relaxed and with the full k-points, this state lies 2.7 meV per Ru below parallel spins. The list leaves out further states, from −2.1 up."]}}